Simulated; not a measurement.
{"series": "On HfF₄(100) with one added HfF₄ unit, one Hf atom takes 2 of a neutral base", "what_changes": "the ligand", "about": "These values are gathered from the members' own records, and the series may have further members that aren't given here. A pair of members is compared in the methods that have both. The methods disagree on it if two put it in opposite orders, each by more than any stated margin, and it's otherwise too close to tell if one is within that margin. Signs are counted likewise. A percentage is null where the mean size is within the margin. Agreement between methods doesn't show that they're right.", "quantities": [{"quantity": "the energy to take up the last ligand, in eV", "methods_and_checks": ["A model of a step in thermal atomic layer etching. Materials and reagents are varied systematically, so this pair needn't be a known or workable etch. Each value is the energy of its equation's right side less the left, so a large positive one is a very unfavourable step. What isn't in square brackets is a gas. Each gas is the one written molecule, though some would condense or form dimers, as those of Al and Ga do strongly. Plane-wave PAW DFT, with no zero-point terms. Learned potentials proposed the structures, r²SCAN+rVV10 converged them, and any other method is a single point on those. RPBE has no dispersion term, so can put a state that dispersion binds, as it does a large adsorbed molecule, far too high. This sort of step hasn't been checked against measurements on surfaces. With two or more ligands on the atom, one search alone can miss a far lower form. "], "members": [{"member": "CO", "note": "[Hf with 1 CO] + CO → [Hf with 2 CO]. It starts from a rebuilt surface, 0.09 eV below the prepared one in r²SCAN+rVV10, in which the Hf atom has 6 F as neighbours. HSE06-D3(BJ), rev-vdW-DF2 and above all RPBE put the prepared surface below the rebuilt one, which shifts their values wherever only one side is rebuilt. With 2 CO, 1 of the surface's own F has gone to a new site, and that state's energy includes this, on which the methods can differ much.", "r²SCAN+rVV10": -0.5, "HSE06-D3(BJ)": -0.31, "rev-vdW-DF2": -0.28, "RPBE": 0.43, "ωB97M-V": -0.39}, {"member": "NH₃", "note": "[Hf with 1 NH₃] + NH₃ → [Hf with 2 NH₃]. It starts from a rebuilt surface, 0.09 eV below the prepared one in r²SCAN+rVV10, in which the Hf atom has 6 F as neighbours. HSE06-D3(BJ), rev-vdW-DF2 and above all RPBE put the prepared surface below the rebuilt one, which shifts their values wherever only one side is rebuilt. With 1 NH₃, 1 of the surface's own F has gone to a new site, and that state's energy includes this, on which the methods can differ much. With 2 NH₃, 1 of the surface's own F has gone to a new site, and that state's energy includes this, on which the methods can differ much.", "r²SCAN+rVV10": -1.62, "HSE06-D3(BJ)": -1.51, "rev-vdW-DF2": -1.45, "RPBE": -0.9, "ωB97M-V": -1.63}, {"member": "PMe₃", "note": "[Hf with 1 PMe₃] + PMe₃ → [Hf with 2 PMe₃]. It starts from a rebuilt surface, 0.09 eV below the prepared one in r²SCAN+rVV10, in which the Hf atom has 6 F as neighbours. HSE06-D3(BJ), rev-vdW-DF2 and above all RPBE put the prepared surface below the rebuilt one, which shifts their values wherever only one side is rebuilt. With 2 PMe₃, 1 of the surface's own F has gone to a new site, and that state's energy includes this, on which the methods can differ much. PMe₃ is trimethylphosphine. By a learned potential, the surface with 2 PMe₃ on its Hf atom is metastable by about 0.8 eV.", "r²SCAN+rVV10": -1.21, "HSE06-D3(BJ)": -1.28, "rev-vdW-DF2": -1.12, "RPBE": -0.43, "ωB97M-V": -1.18}, {"member": "py", "note": "[Hf with 1 py] + pyridine → [Hf with 2 py]. It starts from a rebuilt surface, 0.09 eV below the prepared one in r²SCAN+rVV10, in which the Hf atom has 6 F as neighbours. HSE06-D3(BJ), rev-vdW-DF2 and above all RPBE put the prepared surface below the rebuilt one, which shifts their values wherever only one side is rebuilt. With 1 py, 1 of the surface's own F has gone to a new site, and that state's energy includes this, on which the methods can differ much. With 2 py, 1 of the surface's own F has gone to a new site, and that state's energy includes this, on which the methods can differ much. py is pyridine.", "r²SCAN+rVV10": -1.62, "HSE06-D3(BJ)": -1.58, "rev-vdW-DF2": -1.45, "RPBE": -0.59, "ωB97M-V": -1.69}], "agreement": {"margin": 0.03, "all methods but RPBE": {"on_each_member's_sign": {"agree": 4, "disagree": 0}, "on_each_pair's_order": {"agree": 5, "disagree": 0, "too_close_to_tell": 1}}, "all methods": {"on_each_member's_sign": {"agree": 3, "disagree": 1}, "on_each_pair's_order": {"agree": 5, "disagree": 1}}, "HSE06-D3(BJ) against r²SCAN+rVV10": {"on_each_member's_sign": {"agree": 4, "disagree": 0}, "on_each_pair's_order": {"agree": 5, "disagree": 0, "too_close_to_tell": 1}, "mean_difference": 0.0675, "mean_absolute_difference_as_percent_of_the_mean_size": 8.3, "mean_absolute_difference_in_changes_between_members_as_percent_of_their_mean_size": 22.5}, "rev-vdW-DF2 against r²SCAN+rVV10": {"on_each_member's_sign": {"agree": 4, "disagree": 0}, "on_each_pair's_order": {"agree": 5, "disagree": 0, "too_close_to_tell": 1}, "mean_difference": 0.163, "mean_absolute_difference_as_percent_of_the_mean_size": 13.1, "mean_absolute_difference_in_changes_between_members_as_percent_of_their_mean_size": 10.3}, "ωB97M-V against r²SCAN+rVV10": {"on_each_member's_sign": {"agree": 4, "disagree": 0}, "on_each_pair's_order": {"agree": 5, "disagree": 0, "too_close_to_tell": 1}, "mean_difference": 0.015, "mean_absolute_difference_as_percent_of_the_mean_size": 4.4, "mean_absolute_difference_in_changes_between_members_as_percent_of_their_mean_size": 15.4}, "RPBE against r²SCAN+rVV10": {"on_each_member's_sign": {"agree": 3, "disagree": 1}, "on_each_pair's_order": {"agree": 5, "disagree": 0, "too_close_to_tell": 1}, "mean_difference": 0.865, "mean_absolute_difference_as_percent_of_the_mean_size": 69.9, "mean_absolute_difference_in_changes_between_members_as_percent_of_their_mean_size": 28.6}}}, {"quantity": "the energy for the atom to leave with its ligands, in eV", "methods_and_checks": ["A model of a step in thermal atomic layer etching. Materials and reagents are varied systematically, so this pair needn't be a known or workable etch. Each value is the energy of its equation's right side less the left, so a large positive one is a very unfavourable step. What isn't in square brackets is a gas. Each gas is the one written molecule, though some would condense or form dimers, as those of Al and Ga do strongly. Plane-wave PAW DFT, with no zero-point terms. Learned potentials proposed the structures, r²SCAN+rVV10 converged them, and any other method is a single point on those. RPBE has no dispersion term, so can put a state that dispersion binds, as it does a large adsorbed molecule, far too high. This sort of step hasn't been checked against measurements on surfaces. With two or more ligands on the atom, one search alone can miss a far lower form. "], "members": [{"member": "CO", "note": "[Hf with 2 CO] → [vacancy] + HfF₄(CO)₂. It starts from a rebuilt surface, 0.09 eV below the prepared one in r²SCAN+rVV10, in which the Hf atom has 6 F as neighbours. HSE06-D3(BJ), rev-vdW-DF2 and above all RPBE put the prepared surface below the rebuilt one, which shifts their values wherever only one side is rebuilt. With 2 CO, 1 of the surface's own F has gone to a new site, and that state's energy includes this, on which the methods can differ much.", "r²SCAN+rVV10": 2.52, "HSE06-D3(BJ)": 1.97, "rev-vdW-DF2": 1.62, "RPBE": -0.56, "ωB97M-V": 2.46}, {"member": "NH₃", "note": "[Hf with 2 NH₃] → [vacancy] + HfF₄(NH₃)₂. It starts from a rebuilt surface, 0.09 eV below the prepared one in r²SCAN+rVV10, in which the Hf atom has 6 F as neighbours. HSE06-D3(BJ), rev-vdW-DF2 and above all RPBE put the prepared surface below the rebuilt one, which shifts their values wherever only one side is rebuilt. With 2 NH₃, 1 of the surface's own F has gone to a new site, and that state's energy includes this, on which the methods can differ much.", "r²SCAN+rVV10": 3.44, "HSE06-D3(BJ)": 2.92, "rev-vdW-DF2": 2.53, "RPBE": 0.26, "ωB97M-V": 3.44}, {"member": "PMe₃", "note": "[Hf with 2 PMe₃] → [vacancy] + HfF₄(PMe₃)₂. It starts from a rebuilt surface, 0.09 eV below the prepared one in r²SCAN+rVV10, in which the Hf atom has 6 F as neighbours. HSE06-D3(BJ), rev-vdW-DF2 and above all RPBE put the prepared surface below the rebuilt one, which shifts their values wherever only one side is rebuilt. With 2 PMe₃, 1 of the surface's own F has gone to a new site, and that state's energy includes this, on which the methods can differ much. By a learned potential, the surface with 2 PMe₃ on its Hf atom is metastable by about 0.8 eV.", "r²SCAN+rVV10": 3.13, "HSE06-D3(BJ)": 2.84, "rev-vdW-DF2": 2.38, "RPBE": 0.22, "ωB97M-V": 3.14}, {"member": "py", "note": "[Hf with 2 py] → [vacancy] + HfF₄(py)₂. It starts from a rebuilt surface, 0.09 eV below the prepared one in r²SCAN+rVV10, in which the Hf atom has 6 F as neighbours. HSE06-D3(BJ), rev-vdW-DF2 and above all RPBE put the prepared surface below the rebuilt one, which shifts their values wherever only one side is rebuilt. With 2 py, 1 of the surface's own F has gone to a new site, and that state's energy includes this, on which the methods can differ much.", "r²SCAN+rVV10": 3.3, "HSE06-D3(BJ)": 2.84, "rev-vdW-DF2": 2.35, "RPBE": -0.28, "ωB97M-V": 3.33}], "agreement": {"margin": 0.03, "all methods but RPBE": {"on_each_member's_sign": {"agree": 4, "disagree": 0}, "on_each_pair's_order": {"agree": 5, "disagree": 0, "too_close_to_tell": 1}}, "all methods": {"on_each_member's_sign": {"agree": 2, "disagree": 2}, "on_each_pair's_order": {"agree": 5, "disagree": 1}}, "HSE06-D3(BJ) against r²SCAN+rVV10": {"on_each_member's_sign": {"agree": 4, "disagree": 0}, "on_each_pair's_order": {"agree": 5, "disagree": 0, "too_close_to_tell": 1}, "mean_difference": -0.455, "mean_absolute_difference_as_percent_of_the_mean_size": 14.7, "mean_absolute_difference_in_changes_between_members_as_percent_of_their_mean_size": 28.7}, "rev-vdW-DF2 against r²SCAN+rVV10": {"on_each_member's_sign": {"agree": 4, "disagree": 0}, "on_each_pair's_order": {"agree": 5, "disagree": 0, "too_close_to_tell": 1}, "mean_difference": -0.877, "mean_absolute_difference_as_percent_of_the_mean_size": 28.3, "mean_absolute_difference_in_changes_between_members_as_percent_of_their_mean_size": 20.8}, "ωB97M-V against r²SCAN+rVV10": {"on_each_member's_sign": {"agree": 4, "disagree": 0}, "on_each_pair's_order": {"agree": 6, "disagree": 0}, "mean_difference": -0.005, "mean_absolute_difference_as_percent_of_the_mean_size": 0.8, "mean_absolute_difference_in_changes_between_members_as_percent_of_their_mean_size": 9.6}, "RPBE against r²SCAN+rVV10": {"on_each_member's_sign": {"agree": 2, "disagree": 2}, "on_each_pair's_order": {"agree": 5, "disagree": 1}, "mean_difference": -3.19, "mean_absolute_difference_as_percent_of_the_mean_size": 102.9, "mean_absolute_difference_in_changes_between_members_as_percent_of_their_mean_size": 72.0}}}, {"quantity": "the energy of the whole removal from this site, in eV", "methods_and_checks": ["A model of a step in thermal atomic layer etching. Materials and reagents are varied systematically, so this pair needn't be a known or workable etch. Each value is the energy of its equation's right side less the left, so a large positive one is a very unfavourable step. What isn't in square brackets is a gas. Each gas is the one written molecule, though some would condense or form dimers, as those of Al and Ga do strongly. Plane-wave PAW DFT, with no zero-point terms. Learned potentials proposed the structures, r²SCAN+rVV10 converged them, and any other method is a single point on those. RPBE has no dispersion term, so can put a state that dispersion binds, as it does a large adsorbed molecule, far too high. This sort of step hasn't been checked against measurements on surfaces. With two or more ligands on the atom, one search alone can miss a far lower form. "], "members": [{"member": "CO", "note": "[surface] + 2 CO → [vacancy] + HfF₄(CO)₂. It starts from a rebuilt surface, 0.09 eV below the prepared one in r²SCAN+rVV10, in which the Hf atom has 6 F as neighbours. HSE06-D3(BJ), rev-vdW-DF2 and above all RPBE put the prepared surface below the rebuilt one, which shifts their values wherever only one side is rebuilt.", "r²SCAN+rVV10": 1.55, "HSE06-D3(BJ)": 1.06, "ωB97M-V": 1.71}, {"member": "NH₃", "note": "[surface] + 2 NH₃ → [vacancy] + HfF₄(NH₃)₂. It starts from a rebuilt surface, 0.09 eV below the prepared one in r²SCAN+rVV10, in which the Hf atom has 6 F as neighbours. HSE06-D3(BJ), rev-vdW-DF2 and above all RPBE put the prepared surface below the rebuilt one, which shifts their values wherever only one side is rebuilt.", "r²SCAN+rVV10": 0.17}, {"member": "PMe₃", "note": "[surface] + 2 PMe₃ → [vacancy] + HfF₄(PMe₃)₂. It starts from a rebuilt surface, 0.09 eV below the prepared one in r²SCAN+rVV10, in which the Hf atom has 6 F as neighbours. HSE06-D3(BJ), rev-vdW-DF2 and above all RPBE put the prepared surface below the rebuilt one, which shifts their values wherever only one side is rebuilt.", "r²SCAN+rVV10": 0.43, "ωB97M-V": 0.58}, {"member": "py", "note": "[surface] + 2 pyridine → [vacancy] + HfF₄(py)₂. It starts from a rebuilt surface, 0.09 eV below the prepared one in r²SCAN+rVV10, in which the Hf atom has 6 F as neighbours. HSE06-D3(BJ), rev-vdW-DF2 and above all RPBE put the prepared surface below the rebuilt one, which shifts their values wherever only one side is rebuilt.", "r²SCAN+rVV10": -0.07, "ωB97M-V": -0.02}]}, {"quantity": "the energy of the whole removal from the bulk crystal, in eV", "methods_and_checks": ["A model of a step in thermal atomic layer etching. Materials and reagents are varied systematically, so this pair needn't be a known or workable etch. Each value is the energy of its equation's right side less the left, so a large positive one is a very unfavourable step. What isn't in square brackets is a gas. Each gas is the one written molecule, though some would condense or form dimers, as those of Al and Ga do strongly. Plane-wave PAW DFT, with no zero-point terms. Learned potentials proposed the structures, r²SCAN+rVV10 converged them, and any other method is a single point on those. RPBE has no dispersion term, so can put a state that dispersion binds, as it does a large adsorbed molecule, far too high. This sort of step hasn't been checked against measurements on surfaces. With two or more ligands on the atom, one search alone can miss a far lower form. "], "members": [{"member": "CO", "note": "[Hf's share of the crystal] + 2 CO → HfF₄(CO)₂.", "r²SCAN+rVV10": 2.07, "HSE06-D3(BJ)": 1.83, "rev-vdW-DF2": 1.48, "RPBE": 0.33, "ωB97M-V": 2.21}, {"member": "NH₃", "note": "[Hf's share of the crystal] + 2 NH₃ → HfF₄(NH₃)₂.", "r²SCAN+rVV10": 0.68, "HSE06-D3(BJ)": 0.48, "rev-vdW-DF2": 0.2, "RPBE": -0.76, "ωB97M-V": 0.75}, {"member": "PMe₃", "note": "[Hf's share of the crystal] + 2 PMe₃ → HfF₄(PMe₃)₂.", "r²SCAN+rVV10": 0.95, "HSE06-D3(BJ)": 0.65, "rev-vdW-DF2": 0.47, "RPBE": -0.27, "ωB97M-V": 1.08}, {"member": "py", "note": "[Hf's share of the crystal] + 2 pyridine → HfF₄(py)₂.", "r²SCAN+rVV10": 0.45, "HSE06-D3(BJ)": 0.26, "rev-vdW-DF2": -0.03, "RPBE": -0.69, "ωB97M-V": 0.48}], "agreement": {"margin": 0.03, "all methods but RPBE": {"on_each_member's_sign": {"agree": 3, "disagree": 0, "too_close_to_tell": 1}, "on_each_pair's_order": {"agree": 6, "disagree": 0}}, "all methods": {"on_each_member's_sign": {"agree": 1, "disagree": 3}, "on_each_pair's_order": {"agree": 5, "disagree": 1}}, "HSE06-D3(BJ) against r²SCAN+rVV10": {"on_each_member's_sign": {"agree": 4, "disagree": 0}, "on_each_pair's_order": {"agree": 6, "disagree": 0}, "mean_difference": -0.232, "mean_absolute_difference_as_percent_of_the_mean_size": 22.4, "mean_absolute_difference_in_changes_between_members_as_percent_of_their_mean_size": 7.2}, "rev-vdW-DF2 against r²SCAN+rVV10": {"on_each_member's_sign": {"agree": 3, "disagree": 0, "too_close_to_tell": 1}, "on_each_pair's_order": {"agree": 6, "disagree": 0}, "mean_difference": -0.507, "mean_absolute_difference_as_percent_of_the_mean_size": 48.9, "mean_absolute_difference_in_changes_between_members_as_percent_of_their_mean_size": 6.4}, "ωB97M-V against r²SCAN+rVV10": {"on_each_member's_sign": {"agree": 4, "disagree": 0}, "on_each_pair's_order": {"agree": 6, "disagree": 0}, "mean_difference": 0.0925, "mean_absolute_difference_as_percent_of_the_mean_size": 8.9, "mean_absolute_difference_in_changes_between_members_as_percent_of_their_mean_size": 7.6}, "RPBE against r²SCAN+rVV10": {"on_each_member's_sign": {"agree": 1, "disagree": 3}, "on_each_pair's_order": {"agree": 5, "disagree": 1}, "mean_difference": -1.38, "mean_absolute_difference_as_percent_of_the_mean_size": 133.5, "mean_absolute_difference_in_changes_between_members_as_percent_of_their_mean_size": 39.4}}}]}